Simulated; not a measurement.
{"series": "The 180° wall on (10-10), the zigzag inversion boundary IDB*, in AlN, on its own relaxed lattice, with a defect at (0.333, 0.667, 0) and (0.333, 0.667, −0.5) of the non-polar parent's cell, in a supercell of 216 sites", "what_changes": "the defect", "about": "These values are gathered from the members' own records, and the series may have further members that aren't given here. A pair of members is compared in the methods that have both. The methods disagree on it if two put it in opposite orders, each by more than any stated margin, and it's otherwise too close to tell if one is within that margin. Signs are counted likewise. A percentage is null where the mean size is within the margin. Agreement between methods doesn't show that they're right.", "quantities": [{"quantity": "the defect's binding energy to the wall, in eV", "methods_and_checks": ["Plane-wave PAW DFT at 0 K in the DFT code. The structures are r²SCAN+rVV10's, and the other methods are single points on those, scaled to their own lattices. No measured binding energy was found. In cells of 1.5 to 2.25 times the area, those of 54 cases in wurtzites changed on average by 7% of their mean size (one more took another form), three in PbTiO₃ by 27% and nine in HfO₂ by 23%."], "members": [{"member": "B in place of Al paired with O in place of N, with a charge of +1", "r²SCAN+rVV10": -0.001, "r²SCAN": 0.0, "PBEsol": -0.002, "LDA": -0.002, "HSE06": -0.001}, {"member": "Mg in place of Al paired with O in place of N, neutral", "r²SCAN+rVV10": -0.029, "r²SCAN": -0.029, "PBEsol": -0.026, "LDA": -0.026, "HSE06": -0.024}, {"member": "Mg in place of Al paired with a vacancy of N, with a charge of +2", "r²SCAN+rVV10": 0.488, "r²SCAN": 0.465, "PBEsol": 0.475, "LDA": 0.498, "HSE06": 0.467}, {"member": "Sc in place of Al paired with O in place of N, with a charge of +1", "r²SCAN+rVV10": 0.047, "r²SCAN": 0.05, "PBEsol": 0.052, "LDA": 0.051, "HSE06": 0.063}, {"member": "Sc in place of Al paired with a vacancy of N, with a charge of +1", "r²SCAN+rVV10": 0.246, "r²SCAN": 0.24, "PBEsol": 0.261, "LDA": 0.281, "HSE06": 0.26}, {"member": "Si in place of Al paired with C in place of N, neutral", "r²SCAN+rVV10": 0.128, "r²SCAN": 0.128, "PBEsol": 0.117, "LDA": 0.122, "HSE06": 0.125}, {"member": "Y in place of Al paired with O in place of N, with a charge of +1", "r²SCAN+rVV10": -0.009, "r²SCAN": -0.003, "PBEsol": 0.013, "LDA": 0.004, "HSE06": 0.02}, {"member": "a vacancy of Al paired with O in place of N, with a charge of −2", "note": "Deep in A the defect shifted 1 of the rows beside it by over a third of a reversal. ", "r²SCAN+rVV10": 0.14, "r²SCAN": 0.139, "PBEsol": 0.132, "LDA": 0.136, "HSE06": 0.139}], "agreement": {"margin": 0.02, "all methods": {"on_each_member's_sign": {"agree": 6, "disagree": 0, "too_close_to_tell": 2}, "on_each_pair's_order": {"agree": 25, "disagree": 0, "too_close_to_tell": 3}}, "r²SCAN against r²SCAN+rVV10": {"on_each_member's_sign": {"agree": 6, "disagree": 0, "too_close_to_tell": 2}, "on_each_pair's_order": {"agree": 25, "disagree": 0, "too_close_to_tell": 3}, "mean_difference": -0.0025, "mean_absolute_difference_as_percent_of_the_mean_size": 3.7, "mean_absolute_difference_in_changes_between_members_as_percent_of_their_mean_size": 4.7}, "PBEsol against r²SCAN+rVV10": {"on_each_member's_sign": {"agree": 6, "disagree": 0, "too_close_to_tell": 2}, "on_each_pair's_order": {"agree": 25, "disagree": 0, "too_close_to_tell": 3}, "mean_difference": 0.0015, "mean_absolute_difference_as_percent_of_the_mean_size": 7.2, "mean_absolute_difference_in_changes_between_members_as_percent_of_their_mean_size": 7.7}, "LDA against r²SCAN+rVV10": {"on_each_member's_sign": {"agree": 6, "disagree": 0, "too_close_to_tell": 2}, "on_each_pair's_order": {"agree": 25, "disagree": 0, "too_close_to_tell": 3}, "mean_difference": 0.00675, "mean_absolute_difference_as_percent_of_the_mean_size": 7.0, "mean_absolute_difference_in_changes_between_members_as_percent_of_their_mean_size": 7.5}, "HSE06 against r²SCAN+rVV10": {"on_each_member's_sign": {"agree": 6, "disagree": 0, "too_close_to_tell": 2}, "on_each_pair's_order": {"agree": 25, "disagree": 0, "too_close_to_tell": 3}, "mean_difference": 0.00488, "mean_absolute_difference_as_percent_of_the_mean_size": 8.2, "mean_absolute_difference_in_changes_between_members_as_percent_of_their_mean_size": 9.2}}}, {"quantity": "the barrier of the step through the defect, as the mean of its two directions, less the clean wall's, in eV", "methods_and_checks": ["Plane-wave PAW DFT at 0 K in the DFT code. The structures are r²SCAN+rVV10's, and the other methods are single points on those, scaled to their own lattices. These barriers are for a periodic cell, and none has been checked against a measurement. In AlN eight defects' effects on one changed by 100% of their mean size, on average, in a cell of twice the area. The wall was held flat, so that all the rows of atoms in one plane reverse together. A wall that moves row by row meets lower barriers."], "members": [{"member": "B in place of Al paired with O in place of N, with a charge of +1", "r²SCAN+rVV10": -0.912, "r²SCAN": -0.903, "PBEsol": -0.821, "LDA": -0.853, "HSE06": -0.861}, {"member": "Mg in place of Al paired with O in place of N, neutral", "r²SCAN+rVV10": 0.019, "r²SCAN": 0.034, "PBEsol": 0.022, "LDA": -0.007, "HSE06": 0.039}, {"member": "Mg in place of Al paired with a vacancy of N, with a charge of +2", "r²SCAN+rVV10": -0.395, "r²SCAN": -0.367, "PBEsol": -0.421, "LDA": -0.443, "HSE06": -0.369}, {"member": "Sc in place of Al paired with O in place of N, with a charge of +1", "r²SCAN+rVV10": 0.232, "r²SCAN": 0.244, "PBEsol": 0.175, "LDA": 0.172, "HSE06": 0.238}, {"member": "Sc in place of Al paired with a vacancy of N, with a charge of +1", "r²SCAN+rVV10": 0.109, "r²SCAN": 0.112, "PBEsol": 0.055, "LDA": 0.058, "HSE06": 0.113}, {"member": "Si in place of Al paired with C in place of N, neutral", "r²SCAN+rVV10": -0.23, "r²SCAN": -0.227, "PBEsol": -0.189, "LDA": -0.206, "HSE06": -0.207}, {"member": "Y in place of Al paired with O in place of N, with a charge of +1", "r²SCAN+rVV10": 0.587, "r²SCAN": 0.603, "PBEsol": 0.505, "LDA": 0.515, "HSE06": 0.588}, {"member": "a vacancy of Al paired with O in place of N, with a charge of −2", "note": "Deep in A the defect shifted 1 of the rows beside it by over a third of a reversal. ", "r²SCAN+rVV10": -1.07, "r²SCAN": -1.06, "PBEsol": -1.0, "LDA": -1.046, "HSE06": -1.059}], "agreement": {"margin": 0.02, "all methods": {"on_each_member's_sign": {"agree": 7, "disagree": 0, "too_close_to_tell": 1}, "on_each_pair's_order": {"agree": 28, "disagree": 0}}, "r²SCAN against r²SCAN+rVV10": {"on_each_member's_sign": {"agree": 7, "disagree": 0, "too_close_to_tell": 1}, "on_each_pair's_order": {"agree": 28, "disagree": 0}, "mean_difference": 0.012, "mean_absolute_difference_as_percent_of_the_mean_size": 2.7, "mean_absolute_difference_in_changes_between_members_as_percent_of_their_mean_size": 1.4}, "PBEsol against r²SCAN+rVV10": {"on_each_member's_sign": {"agree": 7, "disagree": 0, "too_close_to_tell": 1}, "on_each_pair's_order": {"agree": 28, "disagree": 0}, "mean_difference": -0.00175, "mean_absolute_difference_as_percent_of_the_mean_size": 11.9, "mean_absolute_difference_in_changes_between_members_as_percent_of_their_mean_size": 11.3}, "LDA against r²SCAN+rVV10": {"on_each_member's_sign": {"agree": 7, "disagree": 0, "too_close_to_tell": 1}, "on_each_pair's_order": {"agree": 28, "disagree": 0}, "mean_difference": -0.0187, "mean_absolute_difference_as_percent_of_the_mean_size": 10.2, "mean_absolute_difference_in_changes_between_members_as_percent_of_their_mean_size": 8.3}, "HSE06 against r²SCAN+rVV10": {"on_each_member's_sign": {"agree": 7, "disagree": 0, "too_close_to_tell": 1}, "on_each_pair's_order": {"agree": 28, "disagree": 0}, "mean_difference": 0.0178, "mean_absolute_difference_as_percent_of_the_mean_size": 4.0, "mean_absolute_difference_in_changes_between_members_as_percent_of_their_mean_size": 2.7}}}, {"quantity": "the highest climb to pass the defect, in the harder direction, less the clean wall's barrier, in eV", "methods_and_checks": ["Plane-wave PAW DFT at 0 K in the DFT code. The structures are r²SCAN+rVV10's, and the other methods are single points on those, scaled to their own lattices. These barriers are for a periodic cell, and none has been checked against a measurement. In AlN eight defects' effects on one changed by 100% of their mean size, on average, in a cell of twice the area. The wall was held flat, so that all the rows of atoms in one plane reverse together. A wall that moves row by row meets lower barriers."], "members": [{"member": "B in place of Al paired with O in place of N, with a charge of +1", "r²SCAN+rVV10": 0.596, "r²SCAN": 0.633, "PBEsol": 0.443, "LDA": 0.415, "HSE06": 0.586}, {"member": "Mg in place of Al paired with O in place of N, neutral", "r²SCAN+rVV10": 0.606, "r²SCAN": 0.608, "PBEsol": 0.562, "LDA": 0.569, "HSE06": 0.609}, {"member": "Mg in place of Al paired with a vacancy of N, with a charge of +2", "r²SCAN+rVV10": 0.726, "r²SCAN": 0.729, "PBEsol": 0.687, "LDA": 0.715, "HSE06": 0.735}, {"member": "Sc in place of Al paired with O in place of N, with a charge of +1", "r²SCAN+rVV10": 0.342, "r²SCAN": 0.343, "PBEsol": 0.309, "LDA": 0.319, "HSE06": 0.347}, {"member": "Sc in place of Al paired with a vacancy of N, with a charge of +1", "r²SCAN+rVV10": 0.495, "r²SCAN": 0.486, "PBEsol": 0.453, "LDA": 0.488, "HSE06": 0.483}, {"member": "Si in place of Al paired with C in place of N, neutral", "r²SCAN+rVV10": 0.885, "r²SCAN": 0.885, "PBEsol": 0.819, "LDA": 0.837, "HSE06": 0.867}, {"member": "Y in place of Al paired with O in place of N, with a charge of +1", "r²SCAN+rVV10": 0.692, "r²SCAN": 0.704, "PBEsol": 0.596, "LDA": 0.606, "HSE06": 0.692}, {"member": "a vacancy of Al paired with O in place of N, with a charge of −2", "note": "Deep in A the defect shifted 1 of the rows beside it by over a third of a reversal. ", "r²SCAN+rVV10": 1.195, "r²SCAN": 1.175, "PBEsol": 1.115, "LDA": 1.156, "HSE06": 1.159}], "agreement": {"margin": 0.02, "all methods": {"on_each_member's_sign": {"agree": 8, "disagree": 0}, "on_each_pair's_order": {"agree": 26, "disagree": 2}}, "r²SCAN against r²SCAN+rVV10": {"on_each_member's_sign": {"agree": 8, "disagree": 0}, "on_each_pair's_order": {"agree": 27, "disagree": 0, "too_close_to_tell": 1}, "mean_difference": 0.00325, "mean_absolute_difference_as_percent_of_the_mean_size": 1.5, "mean_absolute_difference_in_changes_between_members_as_percent_of_their_mean_size": 6.1}, "PBEsol against r²SCAN+rVV10": {"on_each_member's_sign": {"agree": 8, "disagree": 0}, "on_each_pair's_order": {"agree": 26, "disagree": 0, "too_close_to_tell": 2}, "mean_difference": -0.0691, "mean_absolute_difference_as_percent_of_the_mean_size": 10.0, "mean_absolute_difference_in_changes_between_members_as_percent_of_their_mean_size": 15.0}, "LDA against r²SCAN+rVV10": {"on_each_member's_sign": {"agree": 8, "disagree": 0}, "on_each_pair's_order": {"agree": 26, "disagree": 1, "too_close_to_tell": 1}, "mean_difference": -0.054, "mean_absolute_difference_as_percent_of_the_mean_size": 7.8, "mean_absolute_difference_in_changes_between_members_as_percent_of_their_mean_size": 19.9}, "HSE06 against r²SCAN+rVV10": {"on_each_member's_sign": {"agree": 8, "disagree": 0}, "on_each_pair's_order": {"agree": 27, "disagree": 0, "too_close_to_tell": 1}, "mean_difference": -0.00738, "mean_absolute_difference_as_percent_of_the_mean_size": 1.7, "mean_absolute_difference_in_changes_between_members_as_percent_of_their_mean_size": 5.8}}}]}